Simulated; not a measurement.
{"material": "Pnma LaBO₃(011) on I4₁/amd ZrSiO₄(110)", "family": "junctions of semiconductors and insulators", "design": {"substrate": "ZrSiO4", "film": "LaBO3", "fit": 1}, "method": "One abrupt interface between two stoichiometric slabs in vacuum, at 0 K, with the film strained to the substrate. Indices are on the axes of each space group's standard setting. Each crystal was relaxed beforehand in r²SCAN+rVV10 in VASP. The learned potential PET-MAD ranked its faces and endings, and with D3 chose the arrangement, and but for magnetic metals and some other magnets set the film's thinning and inner displacements and each slab's far face, which DFT holds as they are. r²SCAN+rVV10 in our DFT code (PAW, 480 eV, dipole correction) relaxed up to 6 Å on each side of the interface, and the same atoms of each slab alone, for up to three pairs of endings. The values are those of the pair with the highest work of separation less the cost of its two cuts, which is the potential's less what the bare slabs gain in DFT. Band edges are those of the unstrained bulk crystals in HSE06, plus any spin–orbit shift from r²SCAN in VASP, lined up by the atoms' potentials in each slab's middle, and followed to the interface along any field there.", "check_against_measurements": {"summary": "The valence offsets were compared with published measurements on 103 pairs, whatever face was measured, and the conduction offsets on 40, many of them derived from measured gaps. They were 0.91 and 0.93 eV off (root mean square). Half of the valence offsets were within 0.38 eV, but 19 missed by over 1 eV, and the worst by 3.9 eV. Sorted afterwards, those with a face that is said to be made neutral by a partly filled plane, or with a warning of a field, did no better than predicting no change, and those with a gap of over 6 eV were about 1.2 eV off. The work and the dipole are unchecked. About a fifth of the library was added after this comparison: most of its magnets, ordered alloys and semimetals, every crystal of over 24 atoms, and those with Pr, Nd or a noble gas.", "properties": {"valence offset": {"bar": "missed, with a mean error in a change of 0.92 eV, against a bar of 0.35 and 1.76 for predicting no change", "least_change_taken_as_resolved": "0.95 eV"}, "conduction offset": {"bar": "missed, with a mean error in a change of 0.70 eV, against a bar of 0.35 and 1.42 for predicting no change", "least_change_taken_as_resolved": "0.95 eV"}}}, "warnings": ["Nothing tests how far the two crystals would react in time, or whether this interface could be grown. Other faces, endings or oxygen contents can give very different values."], "substrate": {"formula": "ZrSiO4", "space_group": "I4_1/amd", "lattice_lengths_A": [6.605, 6.605, 5.99], "face": "(110)", "cells_in_the_ending": 1, "outer_planes_before_relaxing": "O₂, ZrSi at 0.9 Å, O₂ at 1.7 Å, O₂ at 2.3 Å", "on_the_relaxed_bare_face": "each element's outermost atom lies at a depth of 0.0 Å for O, 0.8 Å for Si and 1.0 Å for Zr", "hse06_gap_eV": 6.49, "r2scan_rvv10_gap_without_spin_orbit_coupling_eV": 5.27, "spin_orbit_coupling_included": true, "bare_ionisation_energy_eV": 9.27, "bare_electron_affinity_eV": 2.78}, "film": {"formula": "LaBO3", "space_group": "Pnma", "lattice_lengths_A": [5.806, 5.108, 8.235], "face": "(011)", "cells_in_the_ending": 1, "outer_planes_before_relaxing": "La₂O₂, O₄ at 0.7 Å, B₄ at 1.5 Å, O₄ at 2.2 Å", "on_the_relaxed_bare_face": "each element's outermost atom lies at a depth of 0.0 Å for O, 0.1 Å for La and 1.2 Å for B", "note": "The lattice lengths are the unstrained crystal's, and the bare levels the strained film's.", "hse06_gap_eV": 6.73, "r2scan_rvv10_gap_without_spin_orbit_coupling_eV": 5.33, "spin_orbit_coupling_included": true, "bare_ionisation_energy_eV": 5.88, "bare_electron_affinity_eV": -0.85}, "fit": "1 cell of LaBO₃(011) on 2 of ZrSiO₄(110), with [100] along [001], in 56.0 Å² and 196 atoms; the film is strained by +3.2% and −3.6% in the plane and +0.5% along its normal", "values": {"valence_offset_eV": 1.36, "conduction_offset_eV": 1.61, "work_of_separation_J_per_m2": 0.51, "shortest_distance_across_A": 2.39, "interface_dipole_eV": -2.02, "alignment": "staggered (type II), with the lower conduction edge in ZrSiO₄ and the higher valence edge in LaBO₃"}, "standard_errors": {}, "definitions": {"valence_offset_eV": "The film's valence edge less the substrate's.", "conduction_offset_eV": "The film's conduction edge less the substrate's.", "work_of_separation_J_per_m2": "The energy to part the interface into two relaxed slabs, with the film still strained.", "shortest_distance_across_A": "The shortest distance between an atom of the substrate and one of the film.", "interface_dipole_eV": "How far joining raises the film's levels against the substrate's, from where a common vacuum level puts them."}, "search": ["the learned potential PET-MAD, with D3's dispersion, relaxed 32 placings, and has a work of separation of 0.64 J/m² for this one", "ZrSiO₄ ends, before relaxing and in one cell of its face, in O₂, ZrSi at 0.9 Å, O₂ at 1.7 Å, O₂ at 2.3 Å", "LaBO₃ ends, before relaxing and in one cell of its face, in La₂O₂, O₄ at 0.7 Å, B₄ at 1.5 Å, O₄ at 2.2 Å"], "other_endings": [], "bonding": "shortest distance across 2.39 Å (O–Zr, the film's atom first); contacts within 1.17 times their covalent radii and 0.7 Å of both atoms' shortest: O–Zr 3.6 per nm² at 2.39–2.41 Å, La–O 3.6 per nm² at 2.42–2.43 Å, La–Si 1.8 per nm² at 3.69 Å", "structure": {"cell_A": [[3.233, 5.042, 0.0], [-7.864, 5.042, 0.0], [0.0, 0.0, 53.76]], "symbols": "O O Zr Si O O O O Zr Si O O O O Zr Si O O O O Zr Si O O O O Zr Si O O O O Zr Si O O O O Zr Si O O O O Zr Si O O O O Zr Si O O O O Zr Si O O O O Zr Si O O O O Zr Si O O O O Zr Si O O O O Zr Si O O O O Zr Si O O O O Zr Si O O La La O O O O O O B B B B O O O O O O La La La La O O O O O O B B B B O O O O O O La La La La O O O O O O B B B B O O O O O O La La La La O O O O O O B B B B O O O O O O La La La La O O O O O O B B B B O O O O O O La La", "substrate_atoms": 96, "positions_from_the_learned_potential_A": [[-3.67, 6.14, 6.93], [-0.95, 3.94, 6.91], [0.46, 5.04, 7.96], [-1.16, 2.52, 7.72], [-4.83, 7.28, 8.66], [0.18, 2.82, 8.67], [-6.54, 5.46, 9.36], [1.9, 4.63, 9.37], [1.62, 2.52, 10.19], [-2.32, 5.04, 10.21], [-0.14, 1.36, 11.07], [-4.49, 8.72, 11.07], [0.6, 3.68, 11.67], [-5.23, 6.41, 11.67], [-1.16, 2.52, 12.54], [0.46, 5.04, 12.54], [-0.85, 4.6, 13.4], [-3.79, 5.48, 13.4], [-4.94, 8.0, 14.01], [0.31, 2.08, 14.01], [-2.32, 5.04, 14.87], [1.62, 2.52, 14.87], [1.47, 3.89, 15.73], [-6.1, 6.2, 15.73], [-3.33, 6.2, 16.34], [-1.3, 3.89, 16.34], [-5.09, 5.04, 17.21], [-1.16, 2.52, 17.21], [-4.78, 7.12, 18.07], [0.15, 2.96, 18.07], [-6.56, 5.48, 18.68], [1.93, 4.6, 18.68], [1.62, 2.52, 19.54], [-2.32, 5.04, 19.54], [-0.14, 1.36, 20.43], [-4.49, 8.72, 20.39], [0.62, 3.66, 21.08], [-5.25, 6.41, 21.02], [-1.16, 2.52, 21.9], [0.46, 5.04, 21.92], [-0.87, 4.59, 22.75], [-3.77, 5.48, 22.72], [-4.89, 7.99, 23.3], [0.2, 2.15, 23.55], [-4.63, 10.05, 24.2], [-6.19, 7.57, 24.22], [1.66, 3.93, 25.02], [-6.0, 6.11, 24.86], [-1.35, 1.09, 6.93], [-3.26, 8.98, 6.91], [-5.09, 5.04, 7.96], [-3.47, 7.56, 7.72], [-2.51, 2.24, 8.66], [-2.13, 7.86, 8.67], [-0.99, 5.46, 9.36], [-3.65, 4.63, 9.37], [-3.93, 2.52, 10.19], [3.23, 5.04, 10.21], [-2.45, 6.4, 11.07], [-2.18, 3.68, 11.07], [-4.95, 3.68, 11.67], [0.32, 6.41, 11.67], [-3.47, 7.56, 12.54], [-5.09, 5.04, 12.54], [-6.39, 4.6, 13.4], [1.76, 5.48, 13.4], [-2.63, 2.96, 14.01], [-2.0, 7.12, 14.01], [-4.63, 10.08, 14.87], [-0.7, 7.56, 14.87], [-4.08, 3.89, 15.73], [-0.55, 6.2, 15.73], [-1.01, 1.15, 16.34], [-3.62, 8.93, 16.34], [0.46, 5.04, 17.21], [-3.47, 7.56, 17.21], [-2.46, 2.08, 18.07], [-2.17, 8.0, 18.07], [-1.01, 5.48, 18.68], [-3.62, 4.6, 18.68], [-0.7, 7.56, 19.54], [-4.63, 10.08, 19.54], [-2.45, 6.41, 20.39], [-2.17, 3.68, 20.43], [-4.94, 3.68, 21.02], [0.31, 6.42, 21.08], [-3.47, 7.56, 21.83], [-5.1, 5.04, 21.88], [-6.43, 4.61, 22.72], [1.78, 5.48, 22.77], [-2.51, 2.88, 23.55], [-2.05, 7.14, 23.31], [-2.34, 5.07, 24.18], [-0.75, 7.53, 24.24], [-4.15, 3.95, 24.88], [-0.76, 6.11, 25.01], [-2.39, 7.06, 46.72], [1.5, 4.48, 46.72], [-4.76, 7.62, 46.85], [0.01, 6.4, 46.84], [0.24, 0.55, 46.21], [-2.59, 4.8, 46.21], [-5.56, 4.29, 46.16], [-0.54, 3.48, 46.15], [-6.61, 4.95, 45.58], [-1.57, 4.15, 45.58], [0.09, 6.55, 45.48], [-4.86, 7.48, 45.49], [-0.9, 7.22, 44.8], [-5.88, 8.1, 44.81], [1.03, 5.87, 44.75], [-3.85, 6.9, 44.75], [-1.63, 4.13, 44.18], [-6.6, 5.02, 44.18], [-4.13, 4.54, 44.05], [-0.17, 2.07, 44.05], [-4.52, 8.47, 42.61], [-0.67, 5.83, 42.6], [0.82, 3.77, 42.44], [-2.04, 7.96, 42.43], [-1.88, 2.08, 41.94], [-4.84, 6.13, 41.94], [0.03, 0.7, 41.87], [-2.83, 4.88, 41.86], [-0.98, 1.35, 41.22], [-3.82, 5.58, 41.22], [-2.05, 8.0, 41.06], [0.78, 3.78, 41.06], [-3.07, 8.66, 40.41], [-0.21, 4.48, 40.43], [-1.15, 7.28, 40.33], [1.8, 3.23, 40.33], [-3.84, 5.6, 39.84], [-0.99, 1.38, 39.84], [-6.35, 5.94, 39.67], [-2.37, 3.5, 39.67], [1.13, 4.82, 38.25], [-2.86, 7.26, 38.24], [-1.38, 5.16, 38.08], [-4.23, 9.38, 38.07], [-4.07, 3.48, 37.58], [0.84, 2.48, 37.58], [-2.15, 2.1, 37.5], [-5.02, 6.28, 37.49], [-3.17, 2.75, 36.86], [-6.01, 6.98, 36.85], [-4.24, 9.41, 36.69], [-1.4, 5.18, 36.7], [2.61, 5.02, 36.05], [-2.39, 5.88, 36.06], [-3.34, 8.68, 35.97], [-0.39, 4.63, 35.97], [-6.02, 7.0, 35.47], [-3.17, 2.78, 35.48], [-0.67, 2.3, 35.3], [-4.55, 4.9, 35.31], [-1.06, 6.22, 33.89], [-5.04, 8.66, 33.88], [-3.56, 6.56, 33.72], [1.45, 5.73, 33.71], [-6.25, 4.88, 33.22], [-1.34, 3.89, 33.21], [-4.34, 3.5, 33.14], [0.66, 2.64, 33.13], [-5.35, 4.15, 32.49], [-0.33, 3.34, 32.49], [1.44, 5.76, 32.33], [-3.59, 6.58, 32.34], [0.42, 6.42, 31.69], [-4.58, 7.28, 31.7], [2.34, 5.04, 31.61], [-2.57, 6.03, 31.61], [-0.38, 3.34, 31.11], [-5.35, 4.23, 31.12], [-2.87, 3.7, 30.89], [-6.74, 6.32, 30.91], [-3.28, 7.6, 29.49], [0.64, 5.08, 29.51], [-5.75, 8.0, 29.48], [-0.82, 7.15, 29.45], [-0.57, 1.26, 28.75], [-3.5, 5.26, 28.74], [-6.64, 4.86, 28.67], [-1.47, 4.14, 28.67], [0.21, 0.44, 27.99], [-2.45, 4.8, 27.98], [-0.77, 7.25, 28.04], [-5.83, 7.97, 28.08], [-1.86, 7.81, 27.45], [0.96, 3.59, 27.57], [0.33, 6.74, 27.46], [-4.83, 7.36, 27.41], [-2.47, 4.77, 26.59], [0.14, 0.44, 26.6], [-5.05, 5.07, 26.81], [-0.98, 2.7, 26.78]], "relaxed_positions_A": [[-3.67, 6.14, 6.93], [-0.95, 3.94, 6.91], [0.46, 5.04, 7.96], [-1.16, 2.52, 7.72], [-4.83, 7.28, 8.66], [0.18, 2.82, 8.67], [-6.54, 5.46, 9.36], [1.9, 4.63, 9.37], [1.62, 2.52, 10.19], [-2.32, 5.04, 10.21], [-0.14, 1.36, 11.07], [-4.49, 8.72, 11.07], [0.6, 3.68, 11.67], [-5.23, 6.41, 11.67], [-1.16, 2.52, 12.54], [0.46, 5.04, 12.54], [-0.85, 4.6, 13.4], [-3.79, 5.48, 13.4], [-4.94, 8.0, 14.01], [0.31, 2.08, 14.01], [-2.32, 5.04, 14.87], [1.62, 2.52, 14.87], [1.47, 3.89, 15.73], [-6.1, 6.2, 15.73], [-3.33, 6.2, 16.34], [-1.3, 3.89, 16.34], [-5.09, 5.04, 17.21], [-1.16, 2.52, 17.21], [-4.78, 7.12, 18.07], [0.15, 2.96, 18.07], [-6.56, 5.48, 18.68], [1.93, 4.6, 18.68], [1.62, 2.52, 19.54], [-2.32, 5.04, 19.54], [-0.15, 1.36, 20.42], [-4.49, 8.71, 20.38], [0.62, 3.66, 21.07], [-5.25, 6.4, 21.01], [-1.16, 2.52, 21.91], [0.46, 5.04, 21.92], [-0.88, 4.58, 22.74], [-3.76, 5.49, 22.69], [-4.89, 7.99, 23.29], [0.2, 2.15, 23.54], [-4.63, 10.05, 24.21], [-6.19, 7.57, 24.21], [1.65, 3.94, 25.0], [-6.0, 6.1, 24.83], [-1.35, 1.09, 6.93], [-3.26, 8.98, 6.91], [-5.09, 5.04, 7.96], [-3.47, 7.56, 7.72], [-2.51, 2.24, 8.66], [-2.13, 7.86, 8.67], [-0.99, 5.46, 9.36], [-3.65, 4.63, 9.37], [-3.93, 2.52, 10.19], [3.23, 5.04, 10.21], [-2.45, 6.4, 11.07], [-2.18, 3.68, 11.07], [-4.95, 3.68, 11.67], [0.32, 6.41, 11.67], [-3.47, 7.56, 12.54], [-5.09, 5.04, 12.54], [-6.39, 4.6, 13.4], [1.76, 5.48, 13.4], [-2.63, 2.96, 14.01], [-2.0, 7.12, 14.01], [-4.63, 10.08, 14.87], [-0.7, 7.56, 14.87], [-4.08, 3.89, 15.73], [-0.55, 6.2, 15.73], [-1.01, 1.15, 16.34], [-3.62, 8.93, 16.34], [0.46, 5.04, 17.21], [-3.47, 7.56, 17.21], [-2.46, 2.08, 18.07], [-2.17, 8.0, 18.07], [-1.01, 5.48, 18.68], [-3.62, 4.6, 18.68], [-0.7, 7.56, 19.54], [-4.63, 10.08, 19.54], [-2.45, 6.42, 20.38], [-2.17, 3.68, 20.41], [-4.93, 3.68, 21.01], [0.3, 6.42, 21.07], [-3.47, 7.57, 21.83], [-5.1, 5.04, 21.88], [-6.43, 4.61, 22.7], [1.79, 5.49, 22.76], [-2.51, 2.88, 23.54], [-2.05, 7.14, 23.3], [-2.34, 5.07, 24.19], [-0.74, 7.53, 24.24], [-4.15, 3.96, 24.86], [-0.75, 6.09, 24.98], [-2.38, 7.07, 46.7], [1.51, 4.49, 46.7], [-4.76, 7.63, 46.83], [0.01, 6.41, 46.82], [0.25, 0.56, 46.19], [-2.58, 4.81, 46.19], [-5.56, 4.3, 46.14], [-0.53, 3.48, 46.13], [-6.6, 4.96, 45.56], [-1.57, 4.16, 45.56], [0.1, 6.56, 45.46], [-4.86, 7.48, 45.47], [-0.89, 7.23, 44.78], [-5.88, 8.11, 44.79], [1.04, 5.88, 44.73], [-3.85, 6.91, 44.73], [-1.62, 4.14, 44.16], [-6.59, 5.03, 44.16], [-4.12, 4.55, 44.03], [-0.16, 2.07, 44.03], [-4.52, 8.48, 42.59], [-0.67, 5.83, 42.58], [0.83, 3.78, 42.42], [-2.03, 7.97, 42.41], [-1.88, 2.09, 41.92], [-4.83, 6.14, 41.92], [0.04, 0.71, 41.85], [-2.83, 4.89, 41.84], [-0.98, 1.36, 41.2], [-3.82, 5.59, 41.2], [-2.05, 8.01, 41.04], [0.79, 3.79, 41.04], [-3.07, 8.67, 40.39], [-0.2, 4.49, 40.41], [-1.15, 7.29, 40.31], [1.8, 3.24, 40.31], [-3.84, 5.61, 39.82], [-0.98, 1.39, 39.82], [-6.34, 5.95, 39.65], [-2.36, 3.51, 39.65], [1.13, 4.82, 38.23], [-2.85, 7.26, 38.22], [-1.37, 5.17, 38.06], [-4.23, 9.39, 38.05], [-4.06, 3.49, 37.56], [0.85, 2.49, 37.56], [-2.15, 2.11, 37.48], [-5.01, 6.29, 37.47], [-3.16, 2.76, 36.84], [-6.0, 6.99, 36.83], [-4.23, 9.42, 36.67], [-1.4, 5.19, 36.68], [2.61, 5.03, 36.03], [-2.39, 5.89, 36.04], [-3.33, 8.69, 35.95], [-0.38, 4.64, 35.95], [-6.02, 7.01, 35.45], [-3.17, 2.79, 35.46], [-0.66, 2.31, 35.28], [-4.55, 4.91, 35.29], [-1.05, 6.23, 33.87], [-5.04, 8.67, 33.86], [-3.56, 6.57, 33.69], [1.45, 5.74, 33.69], [-6.25, 4.89, 33.2], [-1.34, 3.9, 33.19], [-4.33, 3.51, 33.12], [0.67, 2.65, 33.11], [-5.35, 4.16, 32.47], [-0.32, 3.35, 32.47], [1.44, 5.77, 32.31], [-3.58, 6.59, 32.32], [0.43, 6.43, 31.67], [-4.57, 7.29, 31.68], [2.34, 5.05, 31.58], [-2.57, 6.04, 31.59], [-0.37, 3.35, 31.09], [-5.35, 4.23, 31.09], [-2.87, 3.71, 30.91], [-6.73, 6.33, 30.93], [-3.27, 7.6, 29.49], [0.65, 5.08, 29.51], [-5.74, 7.99, 29.45], [-0.78, 7.16, 29.41], [-0.57, 1.26, 28.72], [-3.49, 5.27, 28.71], [-6.63, 4.86, 28.65], [-1.46, 4.15, 28.64], [0.22, 0.43, 27.97], [-2.44, 4.81, 27.95], [-0.76, 7.26, 28.01], [-5.81, 7.98, 28.05], [-1.86, 7.81, 27.43], [0.98, 3.61, 27.54], [0.33, 6.74, 27.4], [-4.82, 7.37, 27.36], [-2.47, 4.79, 26.56], [0.15, 0.42, 26.57], [-5.05, 5.07, 26.82], [-0.96, 2.71, 26.78]], "largest_force_eV_per_A": 0.064}, "run_times": ["structure search with the learned potential PET-MAD and D3 (196 atoms): 496 s on 16 vCPUs (AMD EPYC).", "r²SCAN+rVV10 potentials and edges of a bulk crystal in our DFT code, 2 runs (12 to 20 atoms): 5 to 9 s each on 16 vCPUs (AMD EPYC).", "HSE06 band edges of a bulk crystal in our DFT code, 2 runs (12 to 20 atoms): 9 to 14 s each on 16 vCPUs (AMD EPYC).", "r²SCAN+rVV10 relaxation of a slab in our DFT code, 3 runs (96 to 196 atoms): 104 to 705 s each on 16 vCPUs (Intel Xeon).", "r²SCAN+rVV10 single point of a slab in our DFT code, 3 runs (96 to 196 atoms): 37 to 208 s each on 16 vCPUs (Intel Xeon)."]}